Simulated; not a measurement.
{"material": "P2₁/m NbSe₃(001) on R3m BaTiO₃(11-20)", "family": "metals on semiconductors and insulators", "design": {"substrate": "BaTiO3 R3m", "film": "NbSe3", "fit": 1}, "method": "One abrupt interface between two stoichiometric slabs in vacuum, at 0 K, with the film strained to the substrate. Indices are on the axes of each space group's standard setting. Each crystal was relaxed beforehand in r²SCAN+rVV10 in VASP. The learned potential PET-MAD ranked its faces and endings, and with D3 chose the arrangement, and but for magnetic metals and some other magnets set the film's thinning and inner displacements and each slab's far face, which DFT holds as they are. r²SCAN+rVV10 in our DFT code (PAW, 480 eV, dipole correction) relaxed up to 6 Å on each side of the interface, and the same atoms of each slab alone, for up to three pairs of endings. The values are those of the pair with the highest work of separation less the cost of its two cuts, which is the potential's less what the bare slabs gain in DFT. Band edges are those of the unstrained bulk crystals in HSE06, plus any spin–orbit shift from r²SCAN in VASP, lined up by the atoms' potentials in each slab's middle, and followed to the interface along any field there.", "check_against_measurements": {"summary": "The barriers were compared with published measurements on 249 pairs, whatever face was measured and with a pair's two barriers related by its measured gap, and were 0.45 eV off for electrons and 0.53 for holes (root mean square), with the largest misses on wide gaps. Their differences between two substrates under one metal beat predicting none, though for electrons only narrowly without the gaps of over 5 eV, but those between two metals on one substrate didn't: they were 0.44 eV off against 0.38, though 70% of those measured at 0.2 eV or more had the right sign. The works were compared with those of 62 pairs, mostly from liquid drops on ceramics or glass and then raised by 28% (the median by which the solid metals' calculated surface energies exceed their liquids' measured surface tensions), and were 0.76 J/m² too high on average, most of all on nitrides, SiC and diamond, and their differences were worse than predicting none (1.04 against 0.54 J/m²). The dipole is unchecked. Where two metals' barriers were calculated to differ by 0.65 eV or more, the measured difference was typically a third of that, so a ranking of metals is the calculation's, and may not hold in real contacts. The 25 electron barriers that were calculated at 0.6 eV or less, with 1.5 eV or more for holes, were 0.5 eV too low on average. About a fifth of the library was added after this comparison: most of its magnets, ordered alloys and semimetals, every crystal of over 24 atoms, and those with Pr, Nd or a noble gas. Eleven electron barriers with those metals, seven of them Cr's, were then 0.77 eV off, or 0.43 without Cr on BN, which was 2.2 eV too low. Three more were stopped unfinished.", "properties": {"electron barrier": {"bar": "missed, with an error in a change of substrate of 0.63 eV, against a bar of 0.40 and 1.31 for predicting no change", "least_change_taken_as_resolved": "0.65 eV"}, "hole barrier": {"bar": "missed, with an error in a change of substrate of 0.80 eV, against a bar of 0.40 and 1.71 for predicting no change", "least_change_taken_as_resolved": "0.8 eV"}}, "failed": {"a barrier's change between two metals on one substrate": "an error of 0.44 eV, against a bar of 0.40 and 0.38 for predicting no change", "work of separation": "an error in a change of 1.04 J/m², against a bar of 0.45 and 0.54 for predicting no change"}}, "known_limit": "Against measurements of liquid metals on crystals with a gap, this method's works of separation did worse than predicting no change. They are those of ideal, clean faces, and can be many times the measured ones, above all on diamond, SiC and nitrides.", "warnings": ["Nothing tests how far the two crystals would react in time, or whether this interface could be grown. Other faces, endings or oxygen contents can give very different values."], "caution": "Some of these results are doubtful; see the notes after them.", "substrate": {"formula": "BaTiO3", "space_group": "R3m", "lattice_lengths_A": [5.654, 5.654, 6.944], "face": "(11-20)", "cells_in_the_ending": 1, "outer_planes_before_relaxing": "O, BaTiO at 1.4 Å, O₂ at 2.8 Å (the cut goes through a plane of O₂, and leaves it partly filled, with O)", "on_the_relaxed_bare_face": "each element's outermost atom lies at a depth of 0.0 Å for O, 1.0 Å for Ba and 1.2 Å for Ti", "hse06_gap_eV": 3.67, "r2scan_rvv10_gap_without_spin_orbit_coupling_eV": 2.6, "spin_orbit_coupling_included": true, "bare_ionisation_energy_eV": 7.01, "bare_electron_affinity_eV": 3.35}, "film": {"formula": "NbSe3", "space_group": "P2_1/m", "lattice_lengths_A": [10.082, 3.496, 15.575], "face": "(001)", "cells_in_the_ending": 1, "outer_planes_before_relaxing": "Se₃, Nb at 0.8 Å, Nb at 2.0 Å, Se₃ at 2.6 Å", "on_the_relaxed_bare_face": "each element's outermost atom lies at a depth of 0.0 Å for Se and 1.7 Å for Nb", "note": "The lattice lengths are the unstrained crystal's, and the bare levels the strained film's.", "bare_work_function_eV": 4.85}, "fit": "2 cells of NbSe₃(001) on 3 of BaTiO₃(11-20), with [010] along [2-201], in 68.0 Å² and 153 atoms; the film is strained by −0.9% and −2.6% in the plane and +1.4% along its normal", "values": {"electron_barrier_eV": 0.85, "hole_barrier_eV": 2.82, "work_of_separation_J_per_m2": 0.68, "shortest_distance_across_A": 2.13, "interface_dipole_eV": 0.66}, "standard_errors": {}, "definitions": {"electron_barrier_eV": "The substrate's conduction edge less the Fermi level.", "hole_barrier_eV": "The Fermi level less the substrate's valence edge.", "work_of_separation_J_per_m2": "The energy to part the interface into two relaxed slabs, with the film still strained.", "shortest_distance_across_A": "The shortest distance between an atom of the substrate and one of the film.", "interface_dipole_eV": "How far joining raises the film's levels against the substrate's, from where a common vacuum level puts them."}, "search": ["the learned potential PET-MAD, with D3's dispersion, relaxed 32 placings of 2 pairs of endings, and has a work of separation of 0.75 J/m² for this one", "BaTiO₃ ends, before relaxing and in one cell of its face, in O, BaTiO at 1.4 Å, O₂ at 2.8 Å (the cut goes through a plane of O₂, and leaves it partly filled, with O)", "NbSe₃ ends, before relaxing and in one cell of its face, in Se₃, Nb at 0.8 Å, Nb at 2.0 Å, Se₃ at 2.6 Å"], "other_endings": ["in the same DFT with NbSe₃ ending in Se, Se₂ at 0.5 Å, Nb at 1.0 Å, Nb at 2.3 Å, which ranks 0.16 J/m² behind: electron barrier 0.66 eV, hole barrier 3.01 eV, dipole +1.33 eV and work of separation 0.52 J/m², with a bare work function of 5.34 eV for NbSe₃ and Nb–O nearest across (its joined cell's furthest atom, of Se, moved 0.56 Å)"], "bonding": "shortest distance across 2.13 Å (Nb–O, the film's atom first); contacts within 1.17 times their covalent radii and 0.7 Å of both atoms' shortest: Nb–O 1.5 per nm² at 2.13 Å, Se–Ti 1.5 per nm² at 2.75 Å, Se–Ba 5.9 per nm² at 3.19–3.78 Å, Nb–Ba 1.5 per nm² at 4.08 Å", "structure": {"cell_A": [[-3.986, 5.664, 0.0], [-8.018, -5.664, 0.0], [0.0, 0.0, 48.0]], "symbols": "O Ba Ti O O O Ba Ti O O O Ba Ti O O O Ba Ti O O O Ba Ti O O O Ba Ti O O O Ba Ti O O O Ba Ti O O O Ba Ti O O O Ba Ti O O O Ba Ti O O O Ba Ti O O O Ba Ti O O O Ba Ti O O O Ba Ti O O O Ba Ti O O O Ba Ti O O O Ba Ti O O O Ba Ti O O O Ba Ti O O O Ba Ti O O Se Se Se Nb Nb Se Se Se Se Se Se Nb Nb Se Se Se Se Se Se Nb Nb Se Se Se Se Se Se Nb Nb Se Se Se Se Se Se Nb Nb Se Se Se Se Se Se Nb Nb Se Se Se", "substrate_atoms": 105, "positions_from_the_learned_potential_A": [[-2.04, -1.43, 6.77], [-4.01, 5.64, 7.8], [-6.0, 3.03, 8.03], [-4.04, 2.67, 7.95], [-6.03, 4.16, 9.44], [-6.05, 1.24, 9.29], [-4.0, 2.82, 10.8], [-5.95, 0.08, 10.74], [-0.08, -0.05, 10.75], [-6.04, 1.34, 12.17], [-6.03, 4.17, 12.2], [-3.99, 5.66, 13.6], [-5.96, 2.89, 13.6], [-4.06, 2.77, 13.6], [-6.03, 4.17, 14.99], [-6.04, 1.34, 15.03], [-4.0, 2.83, 16.42], [-5.96, 0.05, 16.42], [-4.05, 5.6, 16.42], [-6.04, 1.34, 17.82], [-6.03, 4.17, 17.85], [-3.99, 5.66, 19.25], [-5.96, 2.89, 19.25], [-4.06, 2.77, 19.25], [-6.03, 4.16, 20.62], [-6.04, 1.34, 20.72], [-3.98, 2.81, 22.06], [-5.95, 0.05, 22.1], [-4.06, 5.58, 22.11], [-6.07, 1.2, 23.57], [-6.05, 4.14, 23.38], [-3.99, 5.63, 25.05], [-5.97, 2.96, 24.76], [-4.08, 2.67, 24.83], [-6.03, 4.14, 26.05], [-10.04, -1.43, 6.77], [-8.02, -0.02, 7.8], [-10.02, -2.63, 8.03], [-8.06, -3.0, 7.95], [-10.05, -1.51, 9.44], [-2.04, 1.24, 9.29], [-8.01, -2.84, 10.8], [-1.94, 0.08, 10.74], [-8.08, -0.05, 10.75], [-2.04, 1.34, 12.17], [-10.05, -1.49, 12.2], [-8.01, -0.0, 13.6], [-9.97, -2.78, 13.6], [-8.08, -2.89, 13.6], [-10.05, -1.49, 14.99], [-2.04, 1.34, 15.03], [-8.01, -2.84, 16.42], [-1.96, 0.05, 16.42], [-8.07, -0.06, 16.42], [-2.04, 1.34, 17.82], [-10.05, -1.49, 17.85], [-8.01, -0.0, 19.25], [-9.97, -2.78, 19.25], [-8.08, -2.89, 19.25], [-10.05, -1.52, 20.66], [-2.03, 1.33, 20.71], [-8.02, -2.85, 22.06], [-1.94, 0.06, 22.1], [-8.09, -0.08, 22.12], [-2.02, 1.27, 23.56], [-10.06, -1.51, 23.55], [-8.05, -0.06, 25.06], [-9.98, -2.76, 24.9], [-8.08, -2.94, 24.92], [-10.15, -1.55, 26.33], [-6.04, -1.43, 6.77], [-4.02, -0.02, 7.8], [-6.01, -2.63, 8.03], [-8.04, 2.67, 7.95], [-6.05, -1.51, 9.44], [-10.05, 1.24, 9.29], [-8.0, 2.82, 10.8], [-9.95, 0.08, 10.74], [-4.08, -0.05, 10.75], [-10.04, 1.34, 12.17], [-6.05, -1.49, 12.2], [-4.0, -0.0, 13.6], [-5.97, -2.78, 13.6], [-8.06, 2.77, 13.6], [-6.05, -1.49, 14.99], [-10.04, 1.34, 15.03], [-8.0, 2.83, 16.42], [-9.97, 0.05, 16.42], [-4.07, -0.06, 16.42], [-10.04, 1.34, 17.82], [-6.05, -1.49, 17.85], [-4.0, -0.0, 19.25], [-5.97, -2.78, 19.25], [-8.06, 2.77, 19.25], [-6.05, -1.5, 20.62], [-10.04, 1.33, 20.73], [-8.0, 2.81, 22.03], [-9.95, 0.06, 22.12], [-4.08, -0.06, 22.1], [-10.08, 1.24, 23.57], [-6.03, -1.57, 23.36], [-3.99, -0.04, 25.01], [-5.95, -2.67, 24.8], [-8.06, 2.63, 24.87], [-5.96, -1.39, 25.99], [-4.23, -1.76, 41.23], [-1.67, 0.04, 40.6], [-8.36, -2.56, 40.43], [-4.2, 0.38, 39.83], [-8.1, -4.5, 38.66], [-3.95, -1.56, 38.09], [-7.5, -1.96, 38.26], [-2.56, 1.54, 37.86], [-8.06, -4.46, 35.89], [-3.13, -1.0, 35.6], [-6.73, -1.4, 35.57], [-2.53, 1.55, 35.13], [-6.45, -3.33, 33.8], [-2.27, -0.39, 33.37], [-8.99, -3.0, 33.18], [-6.06, -0.92, 32.73], [-6.69, -3.49, 30.86], [-2.09, 1.97, 30.37], [-3.63, -1.35, 30.5], [-6.22, -1.06, 30.02], [-8.37, -4.54, 28.89], [-2.28, 1.45, 27.25], [-4.34, -1.78, 28.33], [-7.66, -2.19, 28.08], [-6.23, 1.07, 41.23], [-3.67, 2.87, 40.6], [-10.35, 0.27, 40.43], [-6.19, 3.21, 39.83], [-10.09, -1.67, 38.66], [-5.94, 1.27, 38.09], [-9.49, 0.88, 38.26], [-4.55, 4.37, 37.86], [-10.05, -1.63, 35.89], [-5.12, 1.83, 35.6], [-8.72, 1.43, 35.57], [-4.53, 4.38, 35.13], [-8.44, -0.5, 33.8], [-4.27, 2.44, 33.37], [-10.99, -0.16, 33.18], [-8.06, 1.91, 32.73], [-8.69, -0.66, 30.72], [-3.9, 4.67, 30.33], [-5.64, 1.49, 30.39], [-8.26, 1.81, 29.98], [-10.15, -1.82, 28.44], [-4.81, 4.26, 28.19], [-6.41, 0.95, 28.27], [-9.81, 0.79, 27.96]], "relaxed_positions_A": [[-2.04, -1.43, 6.77], [-4.01, 5.64, 7.8], [-6.0, 3.03, 8.03], [-4.04, 2.67, 7.95], [-6.03, 4.16, 9.44], [-6.05, 1.24, 9.29], [-4.0, 2.82, 10.8], [-5.95, 0.08, 10.74], [-0.08, -0.05, 10.75], [-6.04, 1.34, 12.17], [-6.03, 4.17, 12.2], [-3.99, 5.66, 13.6], [-5.96, 2.89, 13.6], [-4.06, 2.77, 13.6], [-6.03, 4.17, 14.99], [-6.04, 1.34, 15.03], [-4.0, 2.83, 16.42], [-5.96, 0.05, 16.42], [-4.05, 5.6, 16.42], [-6.04, 1.34, 17.82], [-6.03, 4.17, 17.85], [-3.99, 5.66, 19.25], [-5.96, 2.89, 19.25], [-4.06, 2.77, 19.25], [-6.03, 4.17, 20.62], [-6.04, 1.34, 20.71], [-3.98, 2.81, 22.06], [-5.94, 0.05, 22.1], [-4.06, 5.59, 22.09], [-6.07, 1.2, 23.57], [-6.04, 4.15, 23.38], [-3.99, 5.62, 25.05], [-5.97, 2.96, 24.75], [-4.08, 2.68, 24.81], [-6.04, 4.14, 26.04], [-10.04, -1.43, 6.77], [-8.02, -0.02, 7.8], [-10.02, -2.63, 8.03], [-8.06, -3.0, 7.95], [-10.05, -1.51, 9.44], [-2.04, 1.24, 9.29], [-8.01, -2.84, 10.8], [-1.94, 0.08, 10.74], [-8.08, -0.05, 10.75], [-2.04, 1.34, 12.17], [-10.05, -1.49, 12.2], [-8.01, -0.0, 13.6], [-9.97, -2.78, 13.6], [-8.08, -2.89, 13.6], [-10.05, -1.49, 14.99], [-2.04, 1.34, 15.03], [-8.01, -2.84, 16.42], [-1.96, 0.05, 16.42], [-8.07, -0.06, 16.42], [-2.04, 1.34, 17.82], [-10.05, -1.49, 17.85], [-8.01, -0.0, 19.25], [-9.97, -2.78, 19.25], [-8.08, -2.89, 19.25], [-10.05, -1.51, 20.65], [-2.03, 1.34, 20.7], [-8.02, -2.85, 22.06], [-1.94, 0.06, 22.09], [-8.09, -0.08, 22.11], [-2.01, 1.28, 23.55], [-10.05, -1.5, 23.54], [-8.05, -0.06, 25.05], [-9.97, -2.75, 24.88], [-8.07, -2.92, 24.88], [-10.15, -1.53, 26.31], [-6.04, -1.43, 6.77], [-4.02, -0.02, 7.8], [-6.01, -2.63, 8.03], [-8.04, 2.67, 7.95], [-6.05, -1.51, 9.44], [-10.05, 1.24, 9.29], [-8.0, 2.82, 10.8], [-9.95, 0.08, 10.74], [-4.08, -0.05, 10.75], [-10.04, 1.34, 12.17], [-6.05, -1.49, 12.2], [-4.0, -0.0, 13.6], [-5.97, -2.78, 13.6], [-8.06, 2.77, 13.6], [-6.05, -1.49, 14.99], [-10.04, 1.34, 15.03], [-8.0, 2.83, 16.42], [-9.97, 0.05, 16.42], [-4.07, -0.06, 16.42], [-10.04, 1.34, 17.82], [-6.05, -1.49, 17.85], [-4.0, -0.0, 19.25], [-5.97, -2.78, 19.25], [-8.06, 2.77, 19.25], [-6.05, -1.5, 20.62], [-10.04, 1.34, 20.72], [-8.0, 2.8, 22.03], [-9.96, 0.06, 22.12], [-4.07, -0.05, 22.09], [-10.08, 1.24, 23.56], [-6.03, -1.56, 23.36], [-3.98, -0.04, 24.99], [-5.96, -2.66, 24.8], [-8.06, 2.64, 24.84], [-5.97, -1.37, 25.99], [-4.25, -1.77, 41.29], [-1.69, 0.03, 40.66], [-8.37, -2.56, 40.49], [-4.21, 0.37, 39.88], [-8.11, -4.51, 38.72], [-3.96, -1.57, 38.15], [-7.51, -1.96, 38.32], [-2.57, 1.53, 37.92], [-8.07, -4.47, 35.95], [-3.14, -1.0, 35.65], [-6.74, -1.41, 35.63], [-2.55, 1.54, 35.19], [-6.46, -3.34, 33.86], [-2.29, -0.4, 33.42], [-9.01, -3.0, 33.23], [-6.08, -0.92, 32.79], [-6.73, -3.5, 30.92], [-2.2, 1.87, 30.34], [-3.66, -1.36, 30.53], [-6.25, -1.07, 30.05], [-8.38, -4.55, 28.94], [-2.24, 1.46, 27.2], [-4.39, -1.82, 28.35], [-7.68, -2.21, 28.09], [-6.24, 1.06, 41.29], [-3.68, 2.87, 40.66], [-10.36, 0.27, 40.49], [-6.21, 3.21, 39.88], [-10.11, -1.67, 38.72], [-5.96, 1.26, 38.15], [-9.5, 0.87, 38.32], [-4.57, 4.36, 37.92], [-10.07, -1.64, 35.95], [-5.13, 1.83, 35.65], [-8.74, 1.43, 35.63], [-4.54, 4.38, 35.19], [-8.45, -0.5, 33.86], [-4.28, 2.44, 33.42], [-11.0, -0.17, 33.23], [-8.07, 1.91, 32.79], [-8.74, -0.69, 30.73], [-3.92, 4.63, 30.35], [-5.69, 1.48, 30.48], [-8.27, 1.79, 30.02], [-10.18, -1.8, 28.42], [-4.86, 4.24, 28.21], [-6.41, 0.94, 28.31], [-9.79, 0.77, 27.95]], "largest_force_eV_per_A": 0.067}, "notes_on_the_results": {"warnings": ["BaTiO₃'s bare levels, and so the dipole, are those of its partly filled plane, and may be far from a real surface's. So may the line-up, where the crystals hardly bond.", "The joined cell has rearranged, moving an atom of Se in NbSe₃ by 1.2 Å, and another search could end elsewhere.", "Alone, the slab of NbSe₃ has rearranged, moving an atom of Se by 1.6 Å, much as in the joined cell. Its bare levels are that slab's, and the work is measured against it."]}, "run_times": ["structure search with the learned potential PET-MAD and D3 (153 atoms): 266 s on 16 vCPUs (Intel Xeon).", "r²SCAN+rVV10 potentials and edges of a bulk crystal in our DFT code (5 atoms): 8 s on 16 vCPUs (Intel Xeon).", "HSE06 band edges of a bulk crystal in our DFT code (5 atoms): 6 s on 16 vCPUs (AMD EPYC).", "r²SCAN+rVV10 relaxation of a slab in our DFT code, 5 runs (48 to 153 atoms): 49 to 531 s each on 16 vCPUs (Intel Xeon).", "r²SCAN+rVV10 single point of a slab in our DFT code, 2 runs (153 atoms): 260 to 442 s each on 60 vCPUs (AMD EPYC, Intel Xeon).", "r²SCAN+rVV10 single point of a slab in our DFT code, 3 runs (48 to 105 atoms): 58 to 157 s each on 16 vCPUs (Intel Xeon)."]}